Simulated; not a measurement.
{"material": "amorphous Si₅₅Ta₃₉Y₆ oxide", "family": "silicate, aluminate and oxynitride glasses", "design": {"Al": 0, "Mg": 0, "Sr": 0, "La": 0, "Y": 6, "Sc": 0, "Ta": 39, "Ti": 0, "nitrogen": 0}, "nominal_atomic_percent": {"Si": 17.38, "Ta": 12.32, "Y": 1.9, "O": 68.4}, "method": "One small cell of this glass, which a learned potential quenched from the melt. r²SCAN in the DFT code relaxed the atoms without spin, in a cell whose volume the potential had set, and HSE06 was run on the result. A gap lies between a cell's highest filled and lowest empty levels at Γ, so tail and defect states count. The formation energy is from the elements' crystals and O₂ and N₂ molecules, with no correction. The quench is many orders of magnitude faster than any real melt's, and the glass has no hydrogen or pores, so a deposited film may be denser or lighter. This composition may crystallise or unmix when it is really melted.", "check_against_measurements": "None of these values has been checked against measurements.", "atoms_in_the_cell": {"O": 56, "Si": 14, "Ta": 10, "Y": 2}, "shows_crystalline_order": false, "formation_energy_ev_per_atom": -2.978, "r2scan_gap_ev": 3.911, "hse06_gap_ev": 5.051, "relaxation": {"converged": true, "steps": 9, "energy_change_ev": -0.235, "largest_force_left_ev_per_angstrom": 0.032}, "structure_from_the_learned_potential": {"cubic_cell_side_angstrom": 10.845, "positions_angstrom": {"O": [[1.596, 6.899, 1.934], [3.887, 9.804, 10.38], [7.032, 1.44, 9.076], [1.971, 0.083, 6.373], [5.019, 7.128, 5.556], [10.752, 9.087, 2.528], [5.23, 10.453, 8.167], [6.451, 9.859, 5.644], [1.425, 9.797, 0.423], [9.686, 7.602, 0.68], [5.6, 4.7, 0.967], [3.03, 4.646, 1.131], [0.634, 2.744, 8.149], [3.672, 6.489, 3.48], [0.052, 4.788, 2.429], [6.312, 2.941, 3.405], [4.393, 3.295, 9.936], [3.122, 8.85, 4.827], [0.243, 3.711, 10.65], [2.824, 1.066, 0.87], [8.745, 3.22, 2.639], [8.218, 5.038, 0.24], [4.437, 1.213, 2.95], [5.024, 5.641, 7.503], [6.486, 4.808, 5.406], [9.606, 4.711, 8.79], [10.144, 6.961, 3.994], [0.517, 9.178, 5.049], [2.811, 7.134, 7.998], [7.031, 4.708, 8.777], [2.026, 0.202, 3.811], [7.403, 6.925, 6.614], [1.15, 7.444, 10.056], [0.626, 1.991, 2.131], [6.527, 1.835, 6.523], [2.172, 0.555, 9.237], [2.676, 3.369, 3.297], [1.275, 5.332, 4.468], [7.721, 9.012, 2.049], [6.438, 1.316, 1.154], [0.14, 7.434, 7.618], [8.824, 9.032, 4.557], [5.401, 8.557, 3.46], [8.869, 10.118, 10.666], [8.352, 10.149, 7.651], [9.371, 4.62, 4.712], [7.325, 5.609, 2.693], [5.14, 7.961, 8.844], [1.286, 5.204, 8.672], [6.64, 7.08, 0.601], [6.502, 9.667, 10.335], [9.07, 1.955, 0.312], [8.348, 7.087, 9.336], [4.065, 5.901, 9.976], [3.545, 2.415, 7.361], [6.933, 0.422, 3.452]], "Si": [[1.292, 6.837, 8.546], [4.239, 6.641, 8.569], [10.296, 8.571, 3.969], [5.99, 1.523, 2.715], [8.281, 5.414, 9.445], [4.253, 7.777, 4.319], [5.146, 9.449, 9.448], [0.228, 4.071, 9.065], [6.921, 5.581, 1.103], [6.063, 6.142, 6.279], [2.584, 10.719, 10.662], [1.944, 9.96, 5.028], [4.253, 4.56, 0.038], [10.583, 5.403, 3.951]], "Ta": [[7.614, 4.231, 3.908], [7.684, 0.789, 10.668], [6.753, 0.132, 7.132], [0.639, 8.124, 0.923], [2.369, 5.303, 2.809], [8.014, 8.399, 0.248], [2.563, 1.602, 2.671], [7.064, 9.459, 3.806], [10.213, 3.115, 1.421], [2.041, 1.514, 7.659]], "Y": [[5.634, 3.202, 8.166], [8.995, 8.078, 7.315]]}}, "structure_relaxed_by_dft": {"cubic_cell_side_angstrom": 10.845, "positions_angstrom": {"O": [[1.578, 6.887, 1.908], [3.91, 9.827, 10.427], [7.055, 1.367, 9.076], [1.93, 0.1, 6.322], [4.968, 7.148, 5.584], [10.758, 9.094, 2.503], [5.203, 10.471, 8.192], [6.453, 9.874, 5.639], [1.449, 9.772, 0.437], [9.653, 7.567, 0.735], [5.663, 4.631, 0.939], [3.099, 4.639, 1.166], [0.658, 2.743, 8.142], [3.638, 6.474, 3.495], [0.093, 4.761, 2.453], [6.327, 2.932, 3.405], [4.404, 3.3, 9.916], [3.09, 8.87, 4.785], [0.274, 3.705, 10.642], [2.769, 1.133, 0.796], [8.764, 3.233, 2.648], [8.28, 5.024, 0.273], [4.398, 1.315, 2.846], [5.054, 5.659, 7.551], [6.496, 4.871, 5.405], [9.652, 4.736, 8.789], [10.136, 6.981, 3.947], [0.491, 9.194, 5.019], [2.83, 7.173, 8.061], [7.079, 4.647, 8.831], [2.015, 0.219, 3.772], [7.365, 6.991, 6.637], [1.064, 7.402, 10.051], [0.562, 1.978, 2.107], [6.613, 1.833, 6.561], [2.141, 0.46, 9.204], [2.55, 3.353, 3.306], [1.276, 5.407, 4.48], [7.703, 9.034, 2.049], [6.462, 1.343, 1.118], [0.165, 7.397, 7.58], [8.799, 9.059, 4.52], [5.385, 8.531, 3.47], [8.899, 10.068, 10.6], [8.369, 10.16, 7.602], [9.36, 4.662, 4.698], [7.334, 5.582, 2.711], [5.17, 7.976, 8.881], [1.351, 5.188, 8.66], [6.656, 7.058, 0.637], [6.522, 9.683, 10.347], [9.076, 1.954, 0.281], [8.357, 7.065, 9.368], [4.104, 5.912, 10.017], [3.542, 2.323, 7.402], [6.856, 0.407, 3.429]], "Si": [[1.299, 6.82, 8.534], [4.263, 6.662, 8.616], [10.266, 8.594, 3.936], [5.977, 1.542, 2.659], [8.32, 5.389, 9.469], [4.215, 7.774, 4.329], [5.162, 9.472, 9.474], [0.263, 4.077, 9.059], [6.952, 5.552, 1.1], [6.05, 6.179, 6.303], [2.584, 10.715, 10.657], [1.908, 9.977, 4.991], [4.286, 4.549, 0.04], [10.589, 5.43, 3.962]], "Ta": [[7.616, 4.219, 3.928], [7.727, 0.75, 10.657], [6.756, 0.122, 7.171], [0.62, 8.12, 0.914], [2.321, 5.305, 2.799], [8.018, 8.393, 0.297], [2.506, 1.619, 2.618], [7.014, 9.462, 3.838], [10.188, 3.132, 1.395], [2.022, 1.474, 7.664]], "Y": [[5.668, 3.208, 8.171], [8.995, 8.071, 7.401]]}}, "run_times": ["a learned potential's quench at 7 K/ps in LAMMPS, 4 melts to a run, 4 runs (399 to 402 atoms): 2,657 to 4,252 s each on 4 vCPUs (AMD EPYC, Intel Xeon).", "a learned potential's quench of 6 small cells in LAMMPS (82 atoms): 217 s on 4 vCPUs (AMD EPYC).", "r²SCAN relaxation, 6 runs (76 to 83 atoms): 39 to 100 s each on 16 vCPUs (AMD EPYC, Intel Xeon).", "r²SCAN single point, 6 runs (76 to 83 atoms): 6 to 15 s each on 16 vCPUs (AMD EPYC, Intel Xeon).", "HSE06 single point, 6 runs (76 to 83 atoms): 12 to 42 s each on 16 vCPUs (AMD EPYC)."]}